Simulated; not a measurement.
{"material": "P4₂/mnm MoO₂(001) on I4/mmm Ca₄Sb₂O(001)", "family": "metals on semiconductors and insulators", "design": {"substrate": "Ca4Sb2O", "film": "MoO2 P4_2/mnm", "fit": 1}, "method": "One abrupt interface between two stoichiometric slabs in vacuum, at 0 K, with the film strained to the substrate. Indices are on the axes of each space group's standard setting. Each crystal was relaxed beforehand in r²SCAN+rVV10 in VASP. The learned potential PET-MAD ranked its faces and endings, and with D3 chose the arrangement, and but for magnetic metals and some other magnets set the film's thinning and inner displacements and each slab's far face, which DFT holds as they are. r²SCAN+rVV10 in our DFT code (PAW, 480 eV, dipole correction) relaxed up to 6 Å on each side of the interface, and the same atoms of each slab alone, for up to three pairs of endings. The values are those of the pair with the highest work of separation less the cost of its two cuts, which is the potential's less what the bare slabs gain in DFT. Band edges are those of the unstrained bulk crystals in HSE06, plus any spin–orbit shift from r²SCAN in VASP, lined up by the atoms' potentials in each slab's middle, and followed to the interface along any field there.", "check_against_measurements": {"summary": "The barriers were compared with published measurements on 249 pairs, whatever face was measured and with a pair's two barriers related by its measured gap, and were 0.45 eV off for electrons and 0.53 for holes (root mean square), with the largest misses on wide gaps. Their differences between two substrates under one metal beat predicting none, though for electrons only narrowly without the gaps of over 5 eV, but those between two metals on one substrate didn't: they were 0.44 eV off against 0.38, though 70% of those measured at 0.2 eV or more had the right sign. The works were compared with those of 62 pairs, mostly from liquid drops on ceramics or glass and then raised by 28% (the median by which the solid metals' calculated surface energies exceed their liquids' measured surface tensions), and were 0.76 J/m² too high on average, most of all on nitrides, SiC and diamond, and their differences were worse than predicting none (1.04 against 0.54 J/m²). The dipole is unchecked. Where two metals' barriers were calculated to differ by 0.65 eV or more, the measured difference was typically a third of that, so a ranking of metals is the calculation's, and may not hold in real contacts. The 25 electron barriers that were calculated at 0.6 eV or less, with 1.5 eV or more for holes, were 0.5 eV too low on average. About a fifth of the library was added after this comparison: most of its magnets, ordered alloys and semimetals, every crystal of over 24 atoms, and those with Pr, Nd or a noble gas. Eleven electron barriers with those metals, seven of them Cr's, were then 0.77 eV off, or 0.43 without Cr on BN, which was 2.2 eV too low. Three more were stopped unfinished.", "properties": {"electron barrier": {"bar": "missed, with an error in a change of substrate of 0.63 eV, against a bar of 0.40 and 1.31 for predicting no change", "least_change_taken_as_resolved": "0.65 eV"}, "hole barrier": {"bar": "missed, with an error in a change of substrate of 0.80 eV, against a bar of 0.40 and 1.71 for predicting no change", "least_change_taken_as_resolved": "0.8 eV"}}, "failed": {"a barrier's change between two metals on one substrate": "an error of 0.44 eV, against a bar of 0.40 and 0.38 for predicting no change", "work of separation": "an error in a change of 1.04 J/m², against a bar of 0.45 and 0.54 for predicting no change"}}, "known_limit": "Against measurements of liquid metals on crystals with a gap, this method's works of separation did worse than predicting no change. They are those of ideal, clean faces, and can be many times the measured ones, above all on diamond, SiC and nitrides. Our DFT code often warns that a k-mesh, which is shifted off Γ, lacks the crystal's symmetry. For 107 bulk crystals with that warning, the HSE06 gaps were within 0.1 eV of VASP's. Its effect on the slabs is untested.", "warnings": ["MoO₂ is taken to have no magnetic order, and so has no spin here, whether or not r²SCAN would give it a moment.", "Nothing tests how far the two crystals would react in time, or whether this interface could be grown. Other faces, endings or oxygen contents can give very different values."], "substrate": {"formula": "Ca4Sb2O", "space_group": "I4/mmm", "lattice_lengths_A": [4.679, 4.679, 16.253], "face": "(001)", "cells_in_the_ending": 1, "outer_planes_before_relaxing": "Ca, Sb at 0.4 Å, Ca₂O at 2.7 Å", "on_the_relaxed_bare_face": "each element's outermost atom lies at a depth of 0.0 Å for Ca, 0.2 Å for Sb and 2.5 Å for O", "hse06_gap_eV": 1.36, "r2scan_rvv10_gap_without_spin_orbit_coupling_eV": 1.24, "spin_orbit_coupling_included": true, "bare_ionisation_energy_eV": 4.02, "bare_electron_affinity_eV": 2.66}, "film": {"formula": "MoO2", "space_group": "P4_2/mnm", "lattice_lengths_A": [4.912, 4.912, 2.706], "face": "(001)", "cells_in_the_ending": 1, "outer_planes_before_relaxing": "MoO₂, MoO₂ at 1.4 Å, MoO₂ at 2.7 Å", "on_the_relaxed_bare_face": "each element's outermost atom lies at a depth of 0.0 Å for O and 0.6 Å for Mo", "note": "The lattice lengths are the unstrained crystal's, and the bare levels the strained film's.", "bare_work_function_eV": 3.9}, "fit": "1 cell of MoO₂(001) on 1 of Ca₄Sb₂O(001), with [010] along [010], in 21.9 Å² and 48 atoms; the film is strained by −4.7% and −4.7% in the plane and +5.9% along its normal", "values": {"electron_barrier_eV": 1.09, "hole_barrier_eV": 0.28, "work_of_separation_J_per_m2": 1.69, "shortest_distance_across_A": 2.31, "interface_dipole_eV": 0.16}, "standard_errors": {}, "definitions": {"electron_barrier_eV": "The substrate's conduction edge less the Fermi level.", "hole_barrier_eV": "The Fermi level less the substrate's valence edge.", "work_of_separation_J_per_m2": "The energy to part the interface into two relaxed slabs, with the film still strained.", "shortest_distance_across_A": "The shortest distance between an atom of the substrate and one of the film.", "interface_dipole_eV": "How far joining raises the film's levels against the substrate's, from where a common vacuum level puts them."}, "search": ["the learned potential PET-MAD, with D3's dispersion, relaxed 32 placings, and has a work of separation of 1.73 J/m² for this one", "Ca₄Sb₂O ends, before relaxing and in one cell of its face, in Ca, Sb at 0.4 Å, Ca₂O at 2.7 Å", "MoO₂ ends, before relaxing and in one cell of its face, in MoO₂, MoO₂ at 1.4 Å, MoO₂ at 2.7 Å"], "other_endings": [], "bonding": "shortest distance across 2.31 Å (O–Ca, the film's atom first); contacts within 1.17 times their covalent radii and 0.7 Å of both atoms' shortest: O–Ca 9.1 per nm² at 2.31 Å, Mo–Sb 4.6 per nm² at 2.71 Å", "structure": {"cell_A": [[4.679, 0.0, 0.0], [0.0, 4.679, 0.0], [0.0, 0.0, 50.4]], "symbols": "Ca Sb Ca Ca O Sb Ca Ca Sb Ca Ca O Sb Ca Ca Sb Ca Ca O Sb Ca Mo O O Mo O O Mo O O Mo O O Mo O O Mo O O Mo O O Mo O O Mo O O", "substrate_atoms": 21, "positions_from_the_learned_potential_A": [[0.0, 4.68, 7.54], [2.34, 2.34, 7.78], [2.34, 4.68, 10.07], [0.0, 2.34, 10.07], [4.68, 4.68, 10.01], [2.34, 2.34, 12.34], [4.68, 4.68, 12.76], [2.34, 2.34, 15.51], [4.68, 4.68, 15.93], [4.68, 2.34, 18.2], [2.34, 4.68, 18.2], [2.34, 2.34, 18.2], [4.68, 4.68, 20.46], [2.34, 2.34, 20.88], [0.0, 0.0, 23.64], [2.34, 2.34, 24.06], [2.34, 4.68, 26.25], [0.0, 2.34, 26.25], [0.0, 4.68, 26.1], [2.34, 2.34, 28.5], [4.68, 4.67, 29.41], [2.34, 2.36, 42.44], [1.02, 3.65, 42.82], [3.65, 1.06, 42.86], [4.66, 0.03, 41.67], [3.38, 3.41, 41.25], [1.31, 1.28, 41.26], [2.34, 2.35, 39.95], [0.91, 3.76, 39.88], [3.77, 0.94, 39.9], [4.68, 0.01, 38.41], [3.28, 3.31, 38.43], [1.4, 1.39, 38.43], [2.34, 2.35, 36.97], [0.97, 3.7, 36.96], [3.7, 1.01, 36.95], [4.68, 0.01, 35.6], [3.34, 3.38, 35.57], [1.34, 1.32, 35.57], [2.34, 2.35, 34.26], [0.98, 3.69, 34.05], [3.7, 1.02, 34.05], [4.68, 0.01, 32.69], [3.29, 3.32, 32.67], [1.38, 1.38, 32.67], [2.34, 2.35, 31.35], [0.95, 3.73, 31.23], [3.73, 0.97, 31.21]], "relaxed_positions_A": [[0.0, 4.68, 7.54], [2.34, 2.34, 7.78], [2.34, 4.68, 10.07], [0.0, 2.34, 10.07], [4.68, 4.68, 10.01], [2.34, 2.34, 12.34], [4.68, 4.68, 12.76], [2.34, 2.34, 15.51], [4.68, 4.68, 15.93], [4.68, 2.34, 18.2], [2.34, 4.68, 18.2], [2.34, 2.34, 18.2], [4.68, 4.68, 20.46], [2.34, 2.34, 20.88], [0.0, 0.0, 23.64], [2.34, 2.34, 24.06], [2.34, 4.68, 26.26], [-0.0, 2.34, 26.26], [0.0, 4.68, 26.08], [2.34, 2.34, 28.52], [4.68, 4.68, 29.54], [2.34, 2.35, 42.52], [1.02, 3.64, 42.9], [3.66, 1.05, 42.94], [4.67, 0.02, 41.75], [3.38, 3.4, 41.34], [1.31, 1.27, 41.34], [2.34, 2.34, 40.04], [0.92, 3.75, 39.97], [3.77, 0.93, 39.98], [4.68, 0.0, 38.49], [3.28, 3.3, 38.51], [1.41, 1.38, 38.52], [2.34, 2.34, 37.05], [0.98, 3.69, 37.04], [3.71, 1.0, 37.04], [4.68, 0.0, 35.79], [3.35, 3.38, 35.61], [1.33, 1.31, 35.61], [2.34, 2.34, 34.32], [0.96, 3.71, 34.17], [3.73, 0.97, 34.17], [4.68, 0.0, 32.72], [3.28, 3.29, 32.75], [1.4, 1.39, 32.75], [2.34, 2.34, 31.23], [0.98, 3.69, 31.38], [3.7, 0.99, 31.38]], "largest_force_eV_per_A": 0.021}, "run_times": ["structure search with the learned potential PET-MAD and D3 (48 atoms): 110 s on 16 vCPUs (Intel Xeon).", "r²SCAN+rVV10 potentials and edges of a bulk crystal in our DFT code (7 atoms): 9 s on 16 vCPUs (AMD EPYC).", "HSE06 band edges of a bulk crystal in our DFT code (7 atoms): 9 s on 16 vCPUs (AMD EPYC).", "r²SCAN+rVV10 relaxation of a slab in our DFT code, 3 runs (21 to 48 atoms): 22 to 231 s each on 16 vCPUs (AMD EPYC, Intel Xeon).", "r²SCAN+rVV10 single point of a slab in our DFT code, 3 runs (21 to 48 atoms): 31 to 180 s each on 16 vCPUs (AMD EPYC, Intel Xeon)."]}